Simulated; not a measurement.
{"formula": "SrS2O7", "space_group": "P-1", "property": "effective masses", "method": {"name": "r²SCAN without spin–orbit coupling or phonons, as the bare bands' conductivity masses, averaged over each edge's carriers at 300 K", "program": "The DFT code and BoltzTraP2 26.3.1", "known_error": "We have no test on bands as narrow as its holes', whose masses depend strongly on the functional, and whose real carriers often hop as small polarons, while in our tests the electrons' masses of 12 semiconductors were 8% off HSE06's."}, "notes": ["A carrier's mass is the harmonic mean over directions.", "The distance to the next band is the least at one k-point, among the states within 0.1 eV of the edge.", "A density-of-states mass gives the effective density of states at 300 K, and can lie under the conductivity mass where a band isn't parabolic.", "Values are capped at 50 mₑ. A heavier mass is only rough, and the interpolation's noise can make it far too light.", "Coordinates of k are in the reciprocal axes of the conventional cell.", "The remaining notes are on the crystal's structure and ground state.", "The gap in r²SCAN is typically 20 to 30% too narrow, by our tests."], "structure": {"cell": {"a": 5.542, "b": 7.751, "c": 9.45, "alpha": 93.94, "beta": 97.18, "gamma": 109.27}, "sites": [["Sr", "1a", 0, 0, 0], ["Sr", "1h", 0.5, 0.5, 0.5], ["S", "2i", 0.0018, 0.6485, 0.2661], ["S", "2i", 0.3262, 0.7289, 0.8148], ["O", "2i", 0.0764, 0.7949, 0.1769], ["O", "2i", 0.1439, 0.3187, 0.6245], ["O", "2i", 0.122, 0.8065, 0.8165], ["O", "2i", 0.2072, 0.5814, 0.3176], ["O", "2i", 0.2034, 0.5169, 0.8519], ["O", "2i", 0.407, 0.7169, 0.6756], ["O", "2i", 0.4637, 0.1958, 0.0665]], "relaxed_in": "r²SCAN", "starting_structure": "a guess, made by putting other elements into another crystal's structure, and relaxing or resizing it with learned potentials"}, "values": {"electron_mass_mₑ": 0.64, "electron_masses_by_direction_mₑ": {"at 15° from [110]": 0.55, "at 16° from [101]": 0.7, "at 23° from [1−1−1]": 0.72}, "electron_density_of_states_mass_mₑ": 0.64, "effective_density_of_conduction_states_at_300_K_per_cm3": 1.3e+19, "conduction_bottom_at": "Γ", "distance_to_the_next_conduction_band_eV": 1.01, "hole_mass_mₑ": 27, "hole_masses_by_direction_mₑ": {"at 8° from a": 15, "at 11° from [11−1]": 29, "at 16° from [111]": "over 50"}, "hole_density_of_states_mass_mₑ": 19, "effective_density_of_valence_states_at_300_K_per_cm3": 2.1e+21, "valence_top_at": "zone-boundary point k = (0, 0.5, 0)", "distance_to_the_next_valence_band_eV": 0.0}, "ground_state": {"method": "r²SCAN", "program": "dft", "energy_above_hull_meV_per_atom": 16, "magnetic_order": "none"}, "notes_on_the_results": {"notes": ["Holes, whose edge lies at the zone-boundary point k = (0, 0.5, 0): 14.7 mₑ at 8° from a, 29.2 at 11° from [11−1] and 130 at 16° from [111], with a harmonic mean of 27.3. Their density-of-states mass, with all bands and valleys, is 19.3 mₑ. At the edge's own wavevector, the next band lies 0.05 eV lower. Among the states within 0.1 eV of the edge, that vertical distance falls to zero."]}, "run_times": {"this_property": ["r²SCAN single point with band energies, 5 runs (20 atoms, 24 k-points): from 13 s (bands at 82 k-points) to 26 s (bands at 320 k-points) on 16 vCPUs (AMD EPYC), summing to 87 s.", "BoltzTraP2, band interpolation and Boltzmann transport (20 atoms, 7 bands, 518 irreducible k-points): 6 s on 4 vCPUs (Intel Xeon).", "Together these used 24 vCPU-minutes."]}}